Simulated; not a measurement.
{"material": "amorphous Si₈₄Ti₁₀Sc₆ oxynitride with 10% N", "family": "silicate, aluminate and oxynitride glasses", "design": {"Al": 0, "Mg": 0, "Sr": 0, "La": 0, "Y": 0, "Sc": 6, "Ta": 0, "Ti": 10, "nitrogen": 10}, "nominal_atomic_percent": {"Si": 29.2, "Ti": 3.48, "Sc": 2.09, "O": 58.71, "N": 6.52}, "method": "One small cell of this glass, which a learned potential quenched from the melt. r²SCAN in the DFT code relaxed the atoms without spin, in a cell whose volume the potential had set, and HSE06 was run on the result. A gap lies between a cell's highest filled and lowest empty levels at Γ, so tail and defect states count. The formation energy is from the elements' crystals and O₂ and N₂ molecules, with no correction. The quench is many orders of magnitude faster than any real melt's, and the glass has no hydrogen or pores, so a deposited film may be denser or lighter. This composition may crystallise, unmix or lose nitrogen when it is really melted.", "check_against_measurements": "None of these values has been checked against measurements.", "atoms_in_the_cell": {"N": 6, "O": 48, "Sc": 2, "Si": 24, "Ti": 3}, "shows_crystalline_order": false, "formation_energy_ev_per_atom": -2.724, "r2scan_gap_ev": 1.788, "hse06_gap_ev": 2.824, "relaxation": {"converged": true, "steps": 11, "energy_change_ev": -0.192, "largest_force_left_ev_per_angstrom": 0.04}, "structure_from_the_learned_potential": {"cubic_cell_side_angstrom": 10.613, "positions_angstrom": {"N": [[7.277, 2.012, 9.184], [6.701, 9.416, 4.86], [0.19, 0.377, 7.717], [1.72, 1.785, 10.404], [4.835, 10.473, 2.971], [8.992, 8.995, 6.659]], "O": [[1.417, 6.277, 5.197], [9.871, 6.013, 3.804], [5.921, 0.538, 0.461], [0.195, 7.696, 1.866], [10.268, 4.435, 5.99], [9.657, 2.512, 3.089], [6.814, 3.166, 6.674], [3.81, 5.584, 4.307], [5.852, 1.365, 4.967], [9.231, 2.845, 7.554], [4.936, 8.532, 9.48], [4.929, 4.884, 2.042], [2.335, 7.764, 10.522], [2.728, 8.832, 3.673], [1.024, 4.114, 3.802], [7.401, 9.731, 9.616], [7.91, 0.826, 6.662], [7.264, 7.486, 8.283], [4.007, 1.945, 1.482], [1.342, 9.127, 5.996], [6.086, 6.729, 3.681], [4.516, 6.271, 10.482], [3.123, 3.12, 8.473], [4.245, 8.353, 1.474], [3.046, 4.172, 0.167], [6.245, 9.65, 7.387], [5.793, 4.061, 10.278], [5.951, 4.063, 4.339], [0.076, 6.462, 10.211], [7.642, 6.977, 5.7], [3.967, 10.142, 5.501], [0.181, 9.198, 10.296], [0.205, 4.04, 1.281], [8.468, 4.575, 9.326], [3.073, 5.132, 6.83], [0.702, 4.071, 9.095], [8.372, 7.991, 3.245], [4.296, 2.981, 6.108], [8.097, 3.489, 0.837], [10.274, 0.349, 5.183], [8.625, 0.828, 0.582], [1.56, 2.003, 2.456], [1.74, 2.801, 6.29], [2.557, 10.382, 1.496], [9.515, 6.358, 7.564], [6.606, 1.876, 2.494], [3.461, 7.635, 5.948], [8.79, 6.079, 1.43]], "Sc": [[0.233, 0.402, 9.67], [0.023, 1.951, 6.266]], "Si": [[8.409, 7.422, 7.079], [4.538, 4.785, 0.461], [7.749, 2.165, 7.532], [3.027, 3.488, 6.917], [7.301, 3.566, 10.006], [9.49, 7.01, 2.581], [0.307, 5.23, 4.722], [5.232, 5.329, 3.577], [7.293, 0.6, 10.221], [0.487, 3.172, 2.632], [5.744, 2.904, 5.466], [7.514, 9.893, 6.347], [2.809, 8.992, 5.31], [3.97, 7.765, 10.598], [2.101, 3.305, 9.723], [0.722, 7.819, 0.277], [5.321, 1.072, 1.874], [2.468, 1.393, 1.255], [7.165, 7.781, 4.347], [3.554, 9.472, 2.421], [2.985, 6.138, 5.572], [6.378, 8.778, 8.748], [10.542, 9.911, 6.418], [5.322, 10.48, 4.613]], "Ti": [[9.967, 4.614, 7.853], [9.709, 5.074, 0.242], [8.308, 2.065, 1.966]]}}, "structure_relaxed_by_dft": {"cubic_cell_side_angstrom": 10.613, "positions_angstrom": {"N": [[7.313, 2.009, 9.195], [6.695, 9.41, 4.873], [0.235, 0.369, 7.661], [1.772, 1.82, 10.364], [4.815, 10.489, 2.974], [9.0, 8.977, 6.673]], "O": [[1.465, 6.308, 5.08], [9.854, 6.056, 3.856], [5.813, 0.638, 0.444], [0.192, 7.716, 1.883], [10.348, 4.466, 6.002], [9.6, 2.515, 3.124], [6.815, 3.143, 6.677], [3.86, 5.55, 4.3], [5.859, 1.35, 4.994], [9.237, 2.852, 7.522], [4.923, 8.543, 9.497], [4.978, 4.863, 2.034], [2.341, 7.729, 10.538], [2.708, 8.861, 3.655], [0.984, 4.113, 3.761], [7.351, 9.749, 9.666], [7.914, 0.802, 6.681], [7.294, 7.481, 8.36], [3.963, 2.015, 1.571], [1.35, 9.104, 5.992], [6.118, 6.723, 3.673], [4.573, 6.287, 10.505], [3.185, 3.143, 8.428], [4.23, 8.373, 1.482], [3.064, 4.207, 0.137], [6.261, 9.601, 7.397], [5.775, 4.041, 10.245], [6.023, 4.059, 4.329], [0.082, 6.406, 10.299], [7.616, 6.978, 5.747], [3.966, 10.13, 5.498], [0.189, 9.139, 10.245], [0.115, 3.983, 1.254], [8.457, 4.568, 9.358], [3.012, 5.131, 6.787], [0.769, 4.076, 8.997], [8.382, 8.024, 3.287], [4.305, 3.033, 6.046], [8.024, 3.499, 0.867], [10.265, 0.302, 5.144], [8.475, 0.836, 0.706], [1.48, 1.972, 2.433], [1.771, 2.747, 6.244], [2.572, 10.418, 1.45], [9.523, 6.337, 7.596], [6.541, 1.908, 2.552], [3.5, 7.628, 5.897], [8.78, 6.099, 1.499]], "Sc": [[0.463, 0.317, 9.57], [0.049, 1.896, 6.225]], "Si": [[8.41, 7.411, 7.123], [4.558, 4.789, 0.461], [7.76, 2.15, 7.531], [3.019, 3.491, 6.863], [7.29, 3.562, 10.005], [9.502, 7.05, 2.629], [0.333, 5.247, 4.705], [5.278, 5.315, 3.571], [7.218, 0.615, 10.259], [0.419, 3.151, 2.619], [5.757, 2.905, 5.456], [7.52, 9.872, 6.36], [2.81, 8.983, 5.296], [3.976, 7.763, 0.005], [2.16, 3.323, 9.666], [0.729, 7.799, 0.291], [5.273, 1.119, 1.9], [2.452, 1.435, 1.248], [7.169, 7.777, 4.375], [3.528, 9.498, 2.413], [3.005, 6.139, 5.533], [6.375, 8.768, 8.778], [10.541, 9.893, 6.379], [5.317, 10.472, 4.618]], "Ti": [[9.989, 4.587, 7.833], [9.638, 5.094, 0.301], [8.234, 2.098, 2.01]]}}, "run_times": ["a learned potential's quench at 7 K/ps in LAMMPS, 4 melts to a run, 4 runs (400 atoms): 3,967 to 5,258 s each on 4 vCPUs (AMD EPYC).", "a learned potential's quench of 6 small cells in LAMMPS (78 atoms): 327 s on 4 vCPUs (AMD EPYC).", "r²SCAN relaxation, 6 runs (78 to 83 atoms): 53 to 210 s each on 16 vCPUs (AMD EPYC, Intel Xeon).", "r²SCAN single point, 6 runs (78 to 83 atoms): 10 to 21 s each on 16 vCPUs (AMD EPYC, Intel Xeon).", "HSE06 single point, 6 runs (78 to 83 atoms): 20 to 40 s each on 16 vCPUs (AMD EPYC, Intel Xeon)."]}